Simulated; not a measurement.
{"material": "amorphous Ge₂₄Ga₁₃S₃₇.₈Te₂₅.₂", "family": "chalcogenide glasses", "design": {"Ge": 24, "As": 0, "Sb": 0, "Si": 0, "Ga": 13, "chalcogens": {"S": 60, "Te": 40}}, "nominal_atomic_percent": {"Ge": 24, "Ga": 13, "S": 37.8, "Te": 25.2}, "method": "One small cell of this glass, which a learned potential quenched from the melt. r²SCAN-D3 in the DFT code relaxed the atoms without spin, in a cell whose volume the potential had set, and HSE06 was run on the result. A gap lies between a cell's highest filled and lowest empty levels at Γ. The gap without tail states leaves about four orbitals per hundred atoms out of each band. The formation energy is from the elements' crystals, with no correction. The quench is many orders of magnitude faster than any real melt's, and the glass has no hydrogen or pores, so a deposited film may be denser or lighter. This composition may crystallise or unmix when it is really melted. In tests r²SCAN-D3 lowered the potential's resting cells by 20 to 75 meV/atom, so the potential's structures are approximate.", "check_against_measurements": "None of these values has been checked against measurements.", "atoms_in_the_cell": {"Ga": 10, "Ge": 19, "S": 30, "Te": 20}, "shows_crystalline_order": false, "formation_energy_ev_per_atom": -0.272, "r2scan_gap_ev": 1.103, "r2scan_gap_without_tail_states_ev": 1.587, "hse06_gap_ev": 1.528, "hse06_gap_without_tail_states_ev": 2.053, "relaxation": {"converged": true, "steps": 11, "energy_change_ev": -2.005, "largest_force_left_ev_per_angstrom": 0.055}, "structure_from_the_learned_potential": {"cubic_cell_side_angstrom": 13.106, "positions_angstrom": {"Ga": [[9.593, 10.255, 12.439], [12.837, 11.46, 6.032], [6.636, 12.693, 12.804], [4.055, 0.017, 11.163], [11.867, 8.269, 6.322], [3.296, 12.352, 5.769], [1.904, 12.451, 8.739], [3.164, 6.574, 9.409], [0.156, 5.707, 8.811], [13.011, 8.289, 11.649]], "Ge": [[6.763, 3.108, 1.607], [1.522, 1.697, 12.564], [13.083, 0.248, 3.216], [3.619, 4.278, 6.351], [10.583, 3.301, 8.019], [7.821, 2.98, 10.578], [10.264, 0.959, 0.149], [12.331, 11.649, 10.64], [5.594, 9.45, 11.46], [6.921, 11.72, 6.241], [10.495, 7.76, 3.061], [10.925, 4.32, 11.043], [5.89, 6.262, 11.558], [0.675, 7.27, 3.105], [10.145, 0.622, 5.345], [11.733, 9.737, 2.17], [6.248, 8.065, 8.328], [3.54, 1.711, 0.916], [3.322, 1.935, 3.336]], "S": [[7.872, 1.02, 0.973], [2.738, 1.851, 10.709], [9.94, 7.849, 5.175], [4.983, 3.2, 0.131], [4.096, 8.534, 8.7], [10.29, 11.168, 1.298], [12.491, 0.632, 5.611], [7.273, 10.446, 12.956], [4.611, 5.041, 10.258], [4.848, 7.702, 12.863], [1.804, 10.943, 6.897], [11.935, 6.048, 2.7], [1.193, 6.449, 10.781], [4.338, 12.712, 0.434], [9.12, 4.573, 9.206], [2.444, 12.974, 3.703], [2.095, 5.748, 7.518], [12.884, 0.064, 9.125], [0.744, 8.053, 5.188], [2.987, 11.361, 10.354], [10.005, 2.121, 11.166], [11.489, 6.781, 8.019], [11.338, 10.331, 7.149], [7.217, 7.773, 10.437], [5.046, 10.99, 5.331], [6.245, 0.204, 10.679], [0.158, 9.762, 9.97], [10.106, 11.513, 10.623], [12.523, 3.518, 9.262], [12.838, 11.03, 3.71]], "Te": [[1.706, 3.802, 4.321], [7.868, 4.867, 12.619], [0.21, 12.559, 12.93], [10.52, 7.814, 12.223], [0.884, 9.041, 0.929], [5.074, 6.439, 5.106], [5.716, 2.161, 4.164], [6.924, 5.88, 7.06], [9.667, 0.746, 7.962], [0.177, 3.901, 13.08], [8.171, 7.2, 1.972], [6.842, 1.01, 7.34], [6.633, 8.649, 3.681], [8.724, 11.765, 4.339], [11.315, 2.909, 1.69], [2.791, 5.784, 2.625], [7.858, 10.07, 7.988], [3.486, 1.115, 7.513], [11.081, 4.379, 5.737], [9.216, 2.904, 4.382]]}}, "structure_relaxed_by_dft": {"cubic_cell_side_angstrom": 13.106, "positions_angstrom": {"Ga": [[9.786, 10.307, 12.557], [12.909, 11.329, 6.032], [6.699, 12.809, 13.017], [4.289, 0.246, 11.077], [11.801, 8.186, 6.161], [3.413, 12.426, 5.804], [1.988, 12.551, 8.686], [3.136, 6.476, 9.403], [0.074, 5.577, 8.717], [12.934, 8.163, 11.596]], "Ge": [[6.797, 3.199, 1.892], [1.625, 1.703, 12.491], [0.133, 13.073, 3.098], [3.49, 3.942, 6.213], [10.371, 3.598, 7.862], [7.375, 2.919, 10.514], [9.901, 0.84, 0.041], [12.567, 11.655, 10.773], [5.672, 9.547, 11.725], [7.09, 11.888, 6.484], [10.335, 7.766, 2.998], [10.447, 4.377, 10.973], [5.891, 6.293, 11.639], [0.456, 6.899, 2.968], [10.26, 0.512, 5.466], [11.824, 9.645, 2.244], [6.003, 8.283, 8.477], [3.535, 1.711, 0.937], [3.378, 1.71, 3.355]], "S": [[7.837, 1.026, 1.336], [2.896, 2.016, 10.713], [9.814, 7.971, 5.087], [4.975, 3.274, 0.432], [3.837, 8.546, 8.876], [10.694, 11.281, 1.359], [12.562, 0.482, 5.54], [7.489, 10.605, 13.09], [4.632, 5.065, 10.328], [4.986, 7.661, 13.101], [1.916, 11.048, 6.859], [11.602, 5.959, 2.501], [1.077, 6.374, 10.665], [4.38, 12.744, 0.327], [8.888, 4.691, 9.088], [2.567, 12.734, 3.682], [2.098, 5.388, 7.639], [12.999, 0.061, 9.205], [0.652, 7.723, 5.0], [3.574, 11.62, 9.901], [9.576, 2.133, 11.08], [11.468, 6.617, 7.783], [11.554, 10.157, 7.241], [7.079, 7.9, 10.495], [5.223, 11.116, 5.587], [6.556, 0.408, 10.898], [0.541, 9.793, 10.265], [10.359, 11.604, 10.779], [12.198, 3.526, 9.188], [0.067, 10.761, 3.74]], "Te": [[1.481, 3.403, 4.346], [7.828, 4.823, 12.516], [0.676, 12.451, 12.987], [10.447, 7.801, 12.13], [0.943, 8.73, 1.027], [5.101, 7.219, 4.793], [5.651, 2.218, 4.31], [6.645, 6.356, 6.855], [9.784, 0.936, 8.047], [13.025, 3.622, 12.681], [8.099, 7.496, 1.73], [7.067, 1.27, 7.421], [6.552, 9.064, 3.382], [8.907, 11.615, 4.579], [11.329, 2.641, 1.533], [2.416, 5.281, 2.536], [7.611, 10.331, 8.494], [3.441, 1.392, 7.384], [10.752, 4.542, 5.513], [9.372, 2.531, 4.164]]}}, "run_times": ["a learned potential's quench at 0.5 K/ps in LAMMPS, 4 melts to a run, 4 runs (400 to 401 atoms): 5,270 to 5,326 s each on 4 vCPUs (AMD EPYC).", "a learned potential's quench of 6 small cells in LAMMPS (79 atoms): 298 s on 4 vCPUs (Intel Xeon).", "r²SCAN-D3 relaxation, 6 runs (79 to 81 atoms): 78 to 659 s each on 16 vCPUs (AMD EPYC, Intel Xeon).", "r²SCAN-D3 single point, 6 runs (79 to 81 atoms): 8 to 22 s each on 16 vCPUs (AMD EPYC, Intel Xeon).", "HSE06 single point, 6 runs (79 to 81 atoms): 25 to 54 s each on 16 vCPUs (AMD EPYC, Intel Xeon)."]}